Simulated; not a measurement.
{"formula": "Ba5Ru3O12", "space_group": "Pnma", "property": "a calculation that gave no result", "of": {"calculation": "the dielectric response"}, "method": {"name": "the dielectric response, for the crystal as relaxed in r²SCAN", "program": "dft"}, "notes": ["Perturbation theory here doesn't take r²SCAN with spin. So this calculation moves atoms for the vibrations and the Born charges, and takes the electronic permittivity from HSE06, or failing that from PBEsol. It also repeats the whole in PBEsol, for comparison.", "The remaining notes are on the crystal's structure and ground state.", "r²SCAN can choose the wrong magnetic order, or give one to a crystal that really has none."], "caution": "The crystal's structure or ground state is in some doubt; see the notes after the results.", "structure": {"cell": {"a": 10.93, "b": 5.883, "c": 19.743}, "sites": [["Ba", "4c", 0.0255, 0.25, 0.0734], ["Ba", "4c", 0.0447, 0.25, 0.6763], ["Ba", "4c", 0.1841, 0.25, 0.8694], ["Ba", "4c", 0.1986, 0.25, 0.2453], ["Ba", "4c", 0.3873, 0.25, 0.0301], ["Ru", "4c", 0.1938, 0.25, 0.4301], ["Ru", "4c", 0.2838, 0.25, 0.5573], ["Ru", "4c", 0.3784, 0.25, 0.6727], ["O", "4c", 0.1086, 0.25, 0.5231], ["O", "4c", 0.2815, 0.25, 0.7522], ["O", "4c", 0.3089, 0.25, 0.3597], ["O", "4c", 0.4637, 0.25, 0.5802], ["O", "8d", 0.0177, 0.5205, 0.205], ["O", "8d", 0.0965, 0.0164, 0.3954], ["O", "8d", 0.1924, 0.5258, 0.9836], ["O", "8d", 0.2429, 0.5158, 0.1295]], "relaxed_in": "r²SCAN", "starting_structure": "a guess, made by putting other elements into another crystal's structure, and relaxing or resizing it with learned potentials"}, "ground_state": {"method": "r²SCAN", "program": "dft", "energy_above_hull_meV_per_atom": 0, "magnetic_order": "antiferromagnetic"}, "notes_on_the_results": {"notes": ["It was stopped before it finished.", "The remaining notes are on the crystal's structure and ground state.", "Without a U, the gap in r²SCAN of a compound with moments on an open d shell can be several times too narrow.", "The ground state leaves out spin–orbit coupling, which is strong on Ru, and can change or remove the moments, and with them the order and any gap."]}, "run_times": {"this_calculation": ["r²SCAN finite-difference Γ-point phonons with their ground state, unfinished (80 atoms, 36 k-points, spin-polarised): 10 h on 16 vCPUs (Intel Xeon)."]}}